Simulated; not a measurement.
{"formula": "Ac2O2(SO4)", "space_group": "C2/c", "property": "Bader charges", "method": {"name": "r²SCAN, with Bader's analysis of the density", "program": "our DFT code", "known_error": "In our tests on over 100 crystals, our DFT code's and VASP's mean charges of an element differed by 0.01 e in the median, and by about 0.3 e at most, in perchlorates, where our DFT code's match a calculation with all the electrons."}, "notes": ["A Bader charge is not an oxidation state: in a salt it's usually smaller, and in an alloy it also counts how the atoms share the space.", "Our own script averages the atoms' charges, and gives any maximum of the density on a bond between two like atoms of a non-metal or metalloid to those atoms.", "The values leave out spin–orbit coupling.", "The remaining notes are on the crystal's structure and ground state.", "The gap in r²SCAN is typically 20 to 30% too narrow, by our tests."], "values": {"mean_charges_e": {"Ac": 2.32, "S": 4.07, "O": -1.45}, "mean_basin_volumes_Å3": {"Ac": 21.8, "S": 3.5, "O": 14.7}}, "structure": {"cell": {"a": 14.993, "b": 4.381, "c": 8.618, "beta": 106.73}, "sites": [["Ac", "8f", 0.1651, 0.0054, 0.0827], ["S", "4e", 0, 0.4416, 0.25], ["O", "8f", 0.0011, 0.243, 0.3906], ["O", "8f", 0.0853, 0.3699, 0.7908], ["O", "8f", 0.248, 0.4899, 0.6239]], "relaxed_in": "r²SCAN", "starting_structure": "a guess, made by putting other elements into another crystal's structure, and relaxing or resizing it with learned potentials"}, "ground_state": {"method": "r²SCAN", "program": "our DFT code", "energy_above_hull_meV_per_atom": 0, "magnetic_order": "none"}, "run_times": {"this_property": ["Our DFT code, r²SCAN single point with Bader charges (18 atoms, 144 k-points): 16 s on 16 vCPUs (Intel Xeon)."]}}